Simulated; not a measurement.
{"formula": "Cs2H4TeO6", "space_group": "C2/c", "property": "effective masses", "method": {"name": "r²SCAN+rVV10 without spin–orbit coupling or phonons, as the bare bands' conductivity masses, averaged over each edge's carriers at 300 K", "program": "The DFT code and BoltzTraP2 26.3.1", "known_error": "We have no test on bands as narrow as its holes', whose masses depend strongly on the functional, and whose real carriers often hop as small polarons, while in our tests the electrons' masses of 12 semiconductors were 8% off HSE06's."}, "notes": ["The layers lie in the ab plane.", "A carrier's mass is the harmonic mean over directions.", "The distance to the next band is the least at one k-point, among the states within 0.1 eV of the edge.", "A density-of-states mass gives the effective density of states at 300 K, and can lie under the conductivity mass where a band isn't parabolic.", "Values are capped at 50 mₑ. A heavier mass is only rough, and the interpolation's noise can make it far too light.", "Coordinates of k are in the reciprocal axes of the conventional cell.", "The remaining notes are on the crystal's structure and ground state.", "The gap in r²SCAN+rVV10 is typically 20 to 30% too narrow, by our tests."], "structure": {"cell": {"a": 7.248, "b": 12.221, "c": 9.012, "beta": 98.9}, "sites": [["Cs", "4e", 0, 0.1347, 0.25], ["Cs", "4e", 0, 0.8052, 0.25], ["H", "8f", 0.0396, 0.3779, 0.0262], ["H", "8f", 0.2028, 0.4569, 0.4876], ["Te", "4e", 0, 0.4793, 0.25], ["O", "8f", 0.0923, 0.3596, 0.1324], ["O", "8f", 0.0991, 0.4168, 0.6315], ["O", "8f", 0.2406, 0.4688, 0.3866]], "relaxed_in": "r²SCAN+rVV10", "starting_structure": "a guess, made by putting other elements into another crystal's structure, and relaxing or resizing it with learned potentials"}, "values": {"electron_mass_mₑ": 0.55, "electron_masses_by_direction_mₑ": {"at 7° from the normal to the ab plane": 0.45, "at 7° from a": 0.59, "along b": 0.63}, "electron_mass_within_layers_mₑ": 0.61, "electron_density_of_states_mass_mₑ": 0.54, "effective_density_of_conduction_states_at_300_K_per_cm3": 1e+19, "conduction_bottom_at": "Γ", "distance_to_the_next_conduction_band_eV": 1.37, "hole_mass_mₑ": 45, "hole_masses_by_direction_mₑ": {"at 5° from [10−1]": 37, "along b": 37, "at 7° from [101]": "over 50"}, "hole_mass_within_layers_mₑ": 42, "hole_density_of_states_mass_mₑ": 22, "effective_density_of_valence_states_at_300_K_per_cm3": 2.6e+21, "valence_top_at": "near k = (0.04, 0, 0.3)", "distance_to_the_next_valence_band_eV": 0.0}, "ground_state": {"method": "r²SCAN+rVV10", "program": "dft", "energy_above_hull_meV_per_atom": 0, "magnetic_order": "none"}, "notes_on_the_results": {"notes": ["The valence band comes within 0.02 eV of its top at Γ too.", "Holes, whose edge lies at a point near k = (0.04, 0, 0.3): 36.9 mₑ at 5° from [10−1], 37.1 along b and 84 at 7° from [101], with a harmonic mean of 45.4. Within the layers the mass runs from 37.1 mₑ along b to 48.3 along a, with a harmonic mean of 41.9. Their band comes within 0.02 eV of that edge at Γ, where the gap counts as direct. Their density-of-states mass, with all bands and valleys, is 22.0 mₑ. At the edge's own wavevector, the next band lies 0.04 eV lower. Among the states within 0.1 eV of the edge, that vertical distance falls to zero."]}, "run_times": {"this_property": ["r²SCAN+rVV10 single point with band energies, 5 runs (26 atoms, 24 k-points): from 9 s (bands at 47 k-points) to 40 s (bands at 320 k-points) on 16 vCPUs (Intel Xeon), summing to 2.2 min.", "r²SCAN+rVV10 single point with band energies (26 atoms, 24 k-points, bands at 1 k-point): 23 s on 4 vCPUs (Intel Xeon).", "BoltzTraP2, band interpolation and Boltzmann transport (26 atoms, 7 bands, 271 irreducible k-points): 6 s on 4 vCPUs (Intel Xeon).", "Together these used 37 vCPU-minutes."]}}